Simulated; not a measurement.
{"title": "The binding of Cu–C pairs in RuAl", "host": {"structure": "CsCl type", "space_group": "Pm-3m (221)", "sites_in_the_supercell": 108, "its_shortest_side_Å": 12.7}, "method": "Plane-wave PAW DFT in VASP 6.6.1, at 0 K and with no zero-point energy, in one periodic supercell of the ideal crystal. The learned potential PET-MAD proposed starts, and r²SCAN relaxed them. PBEsol and RPBE are single points on those structures, scaled to each one's own volume, and might themselves prefer others. All three share r²SCAN's corrections for a denser k-mesh and for elastic images. Relaxations were at a fixed lattice, at 420 eV on a 2×2×2 Γ-centred mesh. The pairs' began shaken, and any symmetry that they nearly ended with was then made exact. The guests' values are from final single points at 500 eV, on a 4×4×4 Γ-centred mesh, with Gaussian smearing of 0.2 eV extrapolated to none. The denser mesh is 5×5×5 Γ-centred, with r²SCAN's density held, so VASP warns of its stress and forces, which aren't used. The potential relaxed 33 placings of the pair, and r²SCAN 3 of those: the nearest few, and the potential's lowest. So a lower form, or a bound one further apart, can have been missed. Sites are compared without the correction for images, in the limit where the host is rich in Ru, and another composition can favour another site. No run with a guest had spin.", "definitions": "A binding energy is the total energy of the two lone guests' cells, less that of the pair's cell and the perfect one, so it's positive where they attract. It's corrected for each cell's elastic energy with its periodic images, by point dipoles in an anisotropic continuum, from r²SCAN's stresses and stiffness in all three methods. Each guest is on the site that r²SCAN found lowest for it alone, of those listed as tried, and may shift in a pair. Only the lowest place of each sort is given, and another, such as a second kind of void, can lie within 0.03 eV. The host lacks only the atoms that the guests replace. No further vacancy, antisite or third guest takes part, and nothing precipitates, though any of those may lie far lower. Spins are collinear, with no spin–orbit coupling. A relaxation volume is that by which the free crystal would swell, and a moment is that in the atom's own sphere. A guest's neighbours are the host's atoms up to 0.35 Å beyond its nearest. A lone guest's offset of under 0.1 Å from its site may only be left from a shaken start.", "lab_check": "Pairs in compounds haven't been checked against measurements.", "known_errors": "The cell's size is probably the largest error. Going from 108 to 256 atoms moved r²SCAN's binding energy of the closest pair by 0.004 eV (2%) for Al–Al in Cu and 0.005 (10%) for Cu–Cu in Al, but by 0.08 (48%) for Ti–O in Al, whose greatest fell by 0.06 (60%). So one of under about 0.1 eV may be the cell's, even where the methods agree. Relaxing at the coarser settings can leave 0.02 eV, which is 20% of a weak binding of 0.1 eV. In five cases, denser meshes moved r²SCAN's by up to 0.024 eV (at most 14% of a case's largest), and the other two methods', with the shared correction, by up to 0.04 (at most 42%). In two, a higher cutoff with harder datasets moved them by up to 0.008 eV (5%). Those tests moved a lone guest's relaxation volume by up to 1.3 Å³ (20%). A harder search with the same potential, from another seed, found no lower pair in 6 of 6 cases. All these tests were in Al or Cu, but for one of the self-consistent mesh in Mo. Halving the smearing moves a binding energy by 0.005 eV on average (5% of a weak one), and by up to 0.025. No second code has repeated these values.", "host's_volume_per_atom_Å³": {"r²SCAN": 13.27, "PBEsol": 13.19, "RPBE": 13.78}, "lone_guests_in_r²SCAN": {"Cu": {"site": "in place of Ru", "other_sites_tried_eV_above_it": {"in place of Al": 0.72}, "neighbours_Å": "8 Al at 2.64, 6 Ru at 2.93", "off_its_site_Å": 0.0, "Bader_charge": -0.72, "relaxation_volume_Å³": -0.8, "principal_elastic_dipoles_eV": [-1.0, -1.0, -1.0]}, "C": {"site": "between the sites", "other_sites_tried_eV_above_it": {"off-centre in a vacancy of Al": 1.33, "off-centre in a vacancy of Ru": 1.78}, "neighbours_Å": "2 Al at 1.93, 4 Ru at 2.02", "Bader_charge": -1.53, "relaxation_volume_Å³": 8.6, "principal_elastic_dipoles_eV": [8.6, 8.6, 18.6]}}, "pairs": [{"distance_Å": 2.25, "binding_energy_eV": {"r²SCAN": -0.359, "PBEsol": -0.396, "RPBE": -0.331}, "of_which_the_corrections_eV": {"for_images": 0.004, "to_the_densest_mesh": -0.009}, "r²SCAN": {"shared_neighbours": 4, "change_in_relaxation_volume_Å³": 1.0, "host's_largest_move_Å": 0.44, "Cu": {"neighbours_Å": "2 Al at 2.63, 4 Al at 2.66, 2 Ru at 2.84, 2 Ru at 2.89, 2 Al at 2.89", "off_its_site_Å": 0.02, "Bader_charge": -0.42}, "C": {"neighbours_Å": "2 Al at 1.93, 2 Ru at 1.94, 1 Ru at 1.98", "Bader_charge": -1.52}}}, {"distance_Å": 3.73, "binding_energy_eV": {"r²SCAN": -0.154, "PBEsol": -0.125, "RPBE": -0.138}, "of_which_the_corrections_eV": {"for_images": -0.007, "to_the_densest_mesh": -0.012}, "r²SCAN": {"shared_neighbours": 1, "change_in_relaxation_volume_Å³": -0.1, "host's_largest_move_Å": 0.43, "Cu": {"neighbours_Å": "1 Al at 2.46, 1 Al at 2.58, 1 Al at 2.62, 2 Al at 2.63, 2 Al at 2.66, 1 Al at 2.70", "off_its_site_Å": 0.08, "Bader_charge": -0.84}, "C": {"neighbours_Å": "1 Al at 1.92, 1 Al at 1.93, 2 Ru at 2.01, 1 Ru at 2.03, 1 Ru at 2.04", "Bader_charge": -1.54}}}, {"distance_Å": 4.7, "binding_energy_eV": {"r²SCAN": -0.074, "PBEsol": -0.07, "RPBE": -0.069}, "of_which_the_corrections_eV": {"for_images": 0.003, "to_the_densest_mesh": -0.009}, "r²SCAN": {"shared_neighbours": 1, "change_in_relaxation_volume_Å³": 0.0, "host's_largest_move_Å": 0.43, "Cu": {"neighbours_Å": "2 Al at 2.63, 2 Al at 2.64, 4 Al at 2.65, 1 Ru at 2.91, 1 Ru at 2.92, 2 Ru at 2.93, 1 Ru at 2.95, 1 Ru at 2.97", "off_its_site_Å": 0.02, "Bader_charge": -0.72}, "C": {"neighbours_Å": "2 Al at 1.93, 1 Ru at 2.00, 1 Ru at 2.01, 1 Ru at 2.03, 1 Ru at 2.07", "Bader_charge": -1.52}}}], "greatest_binding_energy_of_these_eV": {"r²SCAN": -0.074, "PBEsol": -0.07, "RPBE": -0.069}, "the_methods'_agreement": {"the_closest_form": "repels in r²SCAN, PBEsol and RPBE", "each_method's_lowest_form": "repels in r²SCAN, PBEsol and RPBE", "methods_that_prefer_another_form_than_r²SCAN's_by_over_0.02_eV": "none"}, "atoms_near_r²SCAN's_lowest_pair_Å": "Cu 0.00 0.00 0.00; C 1.50 0.00 4.45; Al 1.49 1.93 4.46; Al 1.49 -1.93 4.46; Ru 0.07 0.00 5.86; Ru 2.91 0.00 3.02; Ru 2.93 0.00 5.89; Ru 0.05 0.00 2.97; Al -1.52 1.53 1.50; Al -1.52 -1.53 1.50; Al 1.52 1.56 1.50; Al 1.52 -1.56 1.50; Al 1.53 -1.52 -1.54; Al 1.53 1.52 -1.54; Al -1.53 1.51 -1.55; Al -1.53 -1.51 -1.55; Ru 2.91 0.00 0.02; Ru -2.92 0.00 -0.02; Ru -0.01 -2.93 -0.03; Ru -0.01 2.93 -0.03; Ru 0.00 0.00 -2.95; Al 4.48 1.52 4.45; Al 4.48 -1.52 4.45; Al 1.49 1.52 7.45; Al 1.49 -1.52 7.45; Al -1.50 1.53 4.45; Al -1.50 -1.53 4.45", "run_times": ["a reference's energy against its size, by r²SCAN in VASP, 3 runs (2 to 4 atoms): 88 to 187 s each on 32 vCPUs (AMD EPYC).", "a reference's energy against its size, by PBEsol in VASP (2 atoms): 73 s on 32 vCPUs (AMD EPYC).", "a reference's energy against its size, by RPBE in VASP (2 atoms): 58 s on 32 vCPUs (Intel Xeon).", "a relaxation by r²SCAN at the quick settings, in VASP, 13 runs (108 to 109 atoms): 2,196 to 6,796 s each on 32 vCPUs (AMD EPYC, Intel Xeon).", "the strained host, for its stiffness, by r²SCAN in VASP, 6 runs (2 atoms): 704 to 907 s each on 32 vCPUs (AMD EPYC, Intel Xeon).", "tests of the perfect cell for a distortion and a moment, by r²SCAN in VASP (108 atoms): 12,940 s on 32 vCPUs (AMD EPYC).", "a single point by r²SCAN at the final settings, and on a denser mesh with its density held, in VASP, 9 runs (108 to 109 atoms): 2,471 to 16,862 s each on 32 vCPUs (AMD EPYC, Intel Xeon).", "a search with the learned potential PET-MAD, 9 runs: 26 to 151 s each on 8 vCPUs (AMD EPYC, Intel Xeon).", "a single point by PBEsol at the final settings, in VASP, 6 runs (108 to 109 atoms): 596 to 3,798 s each on 32 vCPUs (AMD EPYC).", "a single point by RPBE at the final settings, in VASP, 6 runs (108 to 109 atoms): 871 to 3,592 s each on 32 vCPUs (AMD EPYC, Intel Xeon)."]}